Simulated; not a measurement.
{"formula": "Mg2Rh4Pt2B", "space_group": "I4/mmm", "property": "plasma frequency and Fermi velocity", "method": {"name": "r²SCAN", "program": "The DFT code and BoltzTraP2 26.3.1", "known_error": "In our tests on 28 metals, its plasma frequencies missed the measured ones by 13% in the median and were mostly too high, most of all in the magnets Fe and FeSn, at 1.7 and 2.6 times the measured."}, "notes": ["BoltzTraP2 interpolated the bands from 405 irreducible k-points. The sums over the Fermi surface are at 300 K, without spin–orbit coupling. The plasma frequency is Drude's, unscreened. All electrons are taken to have one mean free path λ, which isn't calculated. Correlations that make electrons heavier are left out."], "values": {"plasma_frequency_eV": 4.93, "rms_fermi_velocity_1e5_m_per_s": 4.3, "resistivity_times_mean_free_path_1e-16_ohm_m2": 9.02, "lowest_plasma_frequency_eV": 4.83, "highest_plasma_frequency_eV": 5.12, "resistivity_times_mean_free_path_along_best_axis_1e-16_ohm_m2": 8.32, "resistivity_times_mean_free_path_along_worst_axis_1e-16_ohm_m2": 9.42}, "structure": {"cell": {"a": 5.621, "c": 7.959}, "sites": [["Mg", "4d", 0, 0.5, 0.25], ["Rh", "8h", 0.2582, 0.2582, 0], ["Pt", "4e", 0, 0, 0.2602], ["B", "2a", 0, 0, 0]], "relaxed_in": "r²SCAN", "starting_structure": "a guess, made by putting other elements into another crystal's structure, and relaxing or resizing it with learned potentials"}, "ground_state": {"method": "r²SCAN", "program": "dft", "energy_above_hull_meV_per_atom": 8, "magnetic_order": "none"}, "notes_on_the_results": {"notes": ["The plasma frequency is 4.83 eV in the ab plane and 5.12 along c, with a root mean square of 4.93. On their own k-mesh, these sums have 0.70 states per eV and atom at the Fermi level.", "The resistivity times λ is 9.42 × 10⁻¹⁶ Ω m² in the ab plane and 8.32 along c, with a harmonic mean of 9.02."]}, "run_times": {"this_property": ["r²SCAN single point with band energies, 2 runs (9 atoms, 7×7×7 k-mesh): 12 s (bands at 66 k-points) and 19 s (bands at 163 k-points) on 4 vCPUs (AMD EPYC).", "r²SCAN single point with band energies, 3 runs (9 atoms, 7×7×7 k-mesh): from 9 s to 11 s (both of those: bands at 320 k-points) on 16 vCPUs (AMD EPYC), summing to 30 s.", "BoltzTraP2, band interpolation and Boltzmann transport, 3 runs (9 atoms, 9 bands): from 5 s (66 irreducible k-points) to 7 s (405 irreducible k-points) on 4 vCPUs (Intel Xeon), summing to 18 s.", "Together these used 11 vCPU-minutes."]}}